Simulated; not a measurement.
{"subject": "A step of wet etching: the Zr–N bond of Zr(NH₂)₃–NHZr(NH₂)₃, attacked in water by HF, with 3 further water molecules", "context": "The cluster is a free molecule that stands for one site of a nitrogen-rich nitride of Zr, with no lattice to hold it. A metal starts with at most four neighbours here, fewer than it has in many solids, and so may react far more easily than its film. Its levels include its uptake of water, which is taken to be fast, so they aren't like for like with a nonmetal's. It can take up only the case's own few waters, which it shares with any second metal, so it may still have too few. The etchant is met in dilute HF. Clusters and etchants are crossed systematically, so this needn't be a workable etch, and one step's rate isn't a film's etch rate.", "cluster_smiles": "[NH2][Zr]([NH2])([NH2])[NH:2][Zr:1]([NH2])([NH2])[NH2]", "etchant_smiles": "[FH:3]", "numbered_atoms": "1 is the centre, 2 leaves it, and 3 or an atom like it attacks. Protons on N, O, S and halogens are free to move, so the names are of the starting forms.", "total_charge": 0, "method": {"search": "A learned potential (OrbMol-v2), with a correction for the solvent that we fitted to DFT, searched at random for the complexes, intermediates and saddles, with protons passing directly or by way of the other molecules. It kept only paths on which the named etchant breaks the named bond, though a water may bind the centre too, and which leave the cluster's other bonds whole. So an attack by another of the molecules, on another bond or on a capping group may be faster.", "structures_and_vibrations": "B3LYP-D4 in PySCF, in a C-PCM continuum of water with SMD's radii (but at least 2 Å for metals), then converged the lowest candidates, followed each saddle downhill to both its ends by relaxations in short steps, and gave the vibrations, by differences of its forces. Its basis is def2-SVP on H to F, and def2-TZVP on heavier atoms without the main groups' f functions, with diffuse functions on N, chalcogens and halogens. Every structure, vibration and energy here is from DFT or beyond. "}, "no_result": "No relaxation of [NH2][Zr]([NH2])([NH2])[NH][Zr]([NH2])([NH2])[NH2] converged with its bonds intact.", "run_times": ["search by a learned potential (OrbMol-v2) plus a model of solvation (33 atoms): 907 s on 32 vCPUs (AMD EPYC).", "search by a learned potential (OrbMol-v2) plus a model of solvation, 4 runs (11 to 22 atoms): 34 to 353 s each on 16 vCPUs (AMD EPYC, Intel Xeon).", "relaxation of the lowest candidates by B3LYP-D4 in C-PCM water, in PySCF, 2 runs (22 atoms): 437 to 2,245 s each on 8 vCPUs (AMD EPYC).", "relaxation of the lowest candidates by B3LYP-D4 in C-PCM water, in PySCF, 3 runs (2 to 13 atoms): 12 to 162 s each on 4 vCPUs (AMD EPYC).", "vibrations by B3LYP-D4 in C-PCM water, in PySCF, 3 runs (2 to 13 atoms): 7 to 360 s each on 4 vCPUs (AMD EPYC).", "search by a learned potential (OrbMol-v2) plus a model of solvation (2 atoms): 11 s on 4 vCPUs (AMD EPYC)."]}